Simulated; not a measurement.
{"material": "R-3c Ga₂O₃(0001) on P-3m1 HfS₂(0001)", "family": "junctions of semiconductors and insulators", "design": {"substrate": "HfS2", "film": "Ga2O3 R-3c", "fit": 1}, "method": "One abrupt interface between two stoichiometric slabs in vacuum, at 0 K, with the film strained to the substrate. Indices are on the axes of each space group's standard setting. Each crystal was relaxed beforehand in r²SCAN+rVV10 in VASP. The learned potential PET-MAD ranked its faces and endings, and with D3 chose the arrangement, and but for magnetic metals and some other magnets set the film's thinning and inner displacements and each slab's far face, which DFT holds as they are. r²SCAN+rVV10 in our DFT code (PAW, 480 eV, dipole correction) relaxed up to 6 Å on each side of the interface, and the same atoms of each slab alone, for up to three pairs of endings. The values are those of the pair with the highest work of separation less the cost of its two cuts, which is the potential's less what the bare slabs gain in DFT. Band edges are those of the unstrained bulk crystals in HSE06, plus any spin–orbit shift from r²SCAN in VASP, lined up by the atoms' potentials in each slab's middle, and followed to the interface along any field there.", "check_against_measurements": {"summary": "The valence offsets were compared with published measurements on 103 pairs, whatever face was measured, and the conduction offsets on 40, many of them derived from measured gaps. They were 0.91 and 0.93 eV off (root mean square). Half of the valence offsets were within 0.38 eV, but 19 missed by over 1 eV, and the worst by 3.9 eV. Sorted afterwards, those with a face that is said to be made neutral by a partly filled plane, or with a warning of a field, did no better than predicting no change, and those with a gap of over 6 eV were about 1.2 eV off. The work and the dipole are unchecked. About a fifth of the library was added after this comparison: most of its magnets, ordered alloys and semimetals, every crystal of over 24 atoms, and those with Pr, Nd or a noble gas.", "properties": {"valence offset": {"bar": "missed, with a mean error in a change of 0.92 eV, against a bar of 0.35 and 1.76 for predicting no change", "least_change_taken_as_resolved": "0.95 eV"}, "conduction offset": {"bar": "missed, with a mean error in a change of 0.70 eV, against a bar of 0.35 and 1.42 for predicting no change", "least_change_taken_as_resolved": "0.95 eV"}}}, "known_limit": "Our DFT code often warns that a k-mesh, which is shifted off Γ, lacks the crystal's symmetry. For 107 bulk crystals with that warning, the HSE06 gaps were within 0.1 eV of VASP's. Its effect on the slabs is untested.", "warnings": ["Nothing tests how far the two crystals would react in time, or whether this interface could be grown. Other faces, endings or oxygen contents can give very different values."], "substrate": {"formula": "HfS2", "space_group": "P-3m1", "lattice_lengths_A": [3.63, 3.63, 5.885], "face": "(0001)", "cells_in_the_ending": 1, "outer_planes_before_relaxing": "S, Hf at 1.4 Å, S at 2.9 Å", "on_the_relaxed_bare_face": "each element's outermost atom lies at a depth of 0.0 Å for S and 1.4 Å for Hf", "hse06_gap_eV": 1.85, "r2scan_rvv10_gap_without_spin_orbit_coupling_eV": 1.33, "spin_orbit_coupling_included": true, "bare_ionisation_energy_eV": 6.81, "bare_electron_affinity_eV": 4.96}, "film": {"formula": "Ga2O3", "space_group": "R-3c", "lattice_lengths_A": [4.985, 4.985, 13.421], "face": "(0001)", "cells_in_the_ending": 1, "outer_planes_before_relaxing": "Ga, O₃ at 0.8 Å, Ga at 1.6 Å, Ga at 2.2 Å", "on_the_relaxed_bare_face": "each element's outermost atom lies at a depth of 0.0 Å for Ga and 0.2 Å for O", "note": "The lattice lengths are the unstrained crystal's, and the bare levels the strained film's.", "hse06_gap_eV": 4.63, "r2scan_rvv10_gap_without_spin_orbit_coupling_eV": 3.53, "spin_orbit_coupling_included": true, "bare_ionisation_energy_eV": 7.45, "bare_electron_affinity_eV": 2.82}, "fit": "4 cells of Ga₂O₃(0001) on 7 of HfS₂(0001), with [1-210] along [5-4-10], in 79.9 Å² and 244 atoms; the film is strained by −3.7% and −3.7% in the plane and +2.9% along its normal", "values": {"valence_offset_eV": -0.02, "conduction_offset_eV": 2.76, "work_of_separation_J_per_m2": 0.44, "shortest_distance_across_A": 2.7, "interface_dipole_eV": 0.62, "alignment": "between types I and II, as the two valence edges are nearly level"}, "standard_errors": {}, "definitions": {"valence_offset_eV": "The film's valence edge less the substrate's.", "conduction_offset_eV": "The film's conduction edge less the substrate's.", "work_of_separation_J_per_m2": "The energy to part the interface into two relaxed slabs, with the film still strained.", "shortest_distance_across_A": "The shortest distance between an atom of the substrate and one of the film.", "interface_dipole_eV": "How far joining raises the film's levels against the substrate's, from where a common vacuum level puts them."}, "search": ["the learned potential PET-MAD, with D3's dispersion, relaxed 32 placings, and has a work of separation of 0.55 J/m² for this one", "HfS₂ ends, before relaxing and in one cell of its face, in S, Hf at 1.4 Å, S at 2.9 Å", "Ga₂O₃ ends, before relaxing and in one cell of its face, in Ga, O₃ at 0.8 Å, Ga at 1.6 Å, Ga at 2.2 Å"], "other_endings": [], "bonding": "shortest distance across 2.70 Å (Ga–S, the film's atom first); contacts within 1.17 times their covalent radii and 0.7 Å of both atoms' shortest: none", "structure": {"cell_A": [[-1.815, 9.431, 0.0], [-7.26, -6.287, 0.0], [0.0, 0.0, 53.76]], "symbols": "S Hf S S Hf S S Hf S S Hf S S Hf S S Hf S S Hf S S Hf S S Hf S S Hf S S Hf S S Hf S S Hf S S Hf S S Hf S S Hf S S Hf S S Hf S S Hf S S Hf S S Hf S S Hf S S Hf S S Hf S S Hf S S Hf S S Hf S S Hf S Ga O O O Ga Ga O O O Ga Ga O O O Ga Ga O O O Ga Ga O O O Ga Ga O O O Ga Ga O O O Ga Ga O O O Ga Ga O O O Ga Ga O O O Ga Ga O O O Ga Ga O O O Ga Ga O O O Ga Ga O O O Ga Ga O O O Ga Ga O O O Ga Ga O O O Ga Ga O O O Ga Ga O O O Ga Ga O O O Ga Ga O O O Ga Ga O O O Ga Ga O O O Ga Ga O O O Ga Ga O O O Ga Ga O O O Ga Ga O O O Ga Ga O O O Ga Ga O O O Ga Ga O O O Ga Ga O O O Ga Ga O O O Ga", "substrate_atoms": 84, "positions_from_the_learned_potential_A": [[-3.63, -2.1, 7.0], [-5.45, -3.16, 8.43], [-5.45, -1.06, 9.87], [-3.63, -2.1, 12.88], [-5.44, -3.14, 14.32], [-5.44, -1.05, 15.75], [-3.63, -2.1, 18.77], [-5.44, -3.14, 20.2], [-5.44, -1.05, 21.64], [-3.65, -2.0, 24.66], [-5.45, -3.09, 26.09], [-5.52, -0.95, 27.53], [-5.45, 1.04, 7.0], [-7.27, -0.01, 8.43], [-7.26, 2.09, 9.87], [-5.44, 1.05, 12.88], [-7.26, 0.0, 14.32], [-7.26, 2.1, 15.75], [-5.44, 1.05, 18.77], [-7.26, 0.0, 20.2], [-7.26, 2.1, 21.64], [-5.41, 1.11, 24.66], [-7.3, 0.08, 26.01], [-7.26, 2.15, 27.49], [-1.82, 1.04, 7.0], [-3.64, -0.01, 8.43], [-3.63, 2.09, 9.87], [-1.81, 1.05, 12.88], [-3.63, 0.0, 14.32], [-3.63, 2.1, 15.75], [-1.81, 1.05, 18.77], [-3.63, 0.0, 20.2], [-3.63, 2.1, 21.64], [-1.83, 1.07, 24.66], [-3.64, 0.06, 26.12], [-3.57, 2.21, 27.53], [-3.63, 4.18, 7.0], [-5.45, 3.13, 8.43], [-5.45, 5.23, 9.87], [-3.63, 4.19, 12.88], [-5.44, 3.14, 14.32], [-5.44, 5.24, 15.75], [-3.63, 4.19, 18.77], [-5.44, 3.14, 20.2], [-5.44, 5.24, 21.64], [-3.64, 4.22, 24.6], [-5.46, 3.21, 26.09], [-5.44, 5.31, 27.49], [-7.26, 4.18, 7.0], [-1.82, 9.42, 8.43], [-7.26, -4.2, 9.87], [-7.26, 4.19, 12.88], [0.0, 0.0, 14.32], [-7.26, -4.19, 15.75], [-7.26, 4.19, 18.77], [0.0, 0.0, 20.2], [-7.26, -4.19, 21.64], [-7.26, 4.25, 24.64], [-7.24, -6.22, 26.09], [-7.27, -4.12, 27.5], [-7.26, -2.1, 7.0], [-1.82, 3.13, 8.43], [-1.82, 5.23, 9.87], [-7.26, -2.1, 12.88], [-1.81, 3.14, 14.32], [-1.81, 5.24, 15.75], [-7.26, -2.1, 18.77], [-1.81, 3.14, 20.2], [-1.81, 5.24, 21.64], [-7.23, -2.03, 24.6], [-1.77, 3.23, 26.01], [-1.82, 5.3, 27.45], [-1.82, 7.33, 7.0], [-3.64, 6.27, 8.43], [-1.82, -1.06, 9.87], [-1.81, 7.33, 12.88], [-3.63, 6.29, 14.32], [-1.81, -1.05, 15.75], [-1.81, 7.33, 18.77], [-3.63, 6.29, 20.2], [-1.81, -1.05, 21.64], [-1.84, 7.42, 24.6], [-3.63, 6.29, 26.01], [-1.81, -1.06, 27.53], [-2.74, 2.75, 46.76], [-2.48, 1.04, 46.54], [-4.36, 3.38, 46.53], [-2.3, 8.56, 46.54], [-0.93, 0.66, 45.57], [-3.65, 0.13, 45.25], [-2.07, -0.31, 44.22], [-1.2, 2.12, 44.21], [-8.6, 3.3, 44.22], [-2.75, 2.75, 43.32], [-0.93, 0.66, 42.8], [-1.64, 3.71, 41.91], [-2.47, 1.31, 41.91], [-4.13, 3.23, 41.91], [-3.65, 0.13, 41.03], [-2.75, 2.75, 40.49], [-1.13, 2.32, 39.61], [-3.93, 1.57, 39.61], [-2.27, -0.35, 39.61], [-0.93, 0.66, 38.72], [-3.65, 0.13, 38.19], [-7.08, -4.67, 37.3], [-2.47, 8.65, 37.3], [-2.31, 1.13, 37.31], [-2.75, 2.75, 36.42], [-0.93, 0.65, 35.89], [-3.85, 1.79, 35.04], [-3.03, 4.19, 35.02], [-1.35, 2.28, 35.02], [-3.65, 0.13, 34.16], [-2.74, 2.76, 33.59], [-2.51, 1.09, 32.76], [-4.3, 3.39, 32.72], [-2.32, 8.49, 32.72], [-0.93, 0.66, 31.69], [-3.65, 0.13, 31.43], [-2.11, -0.24, 30.47], [-1.15, 2.13, 30.39], [-8.64, 3.23, 30.37], [-2.78, 2.71, 30.01], [-7.28, 4.32, 46.76], [-7.01, 2.61, 46.54], [-7.09, -4.48, 46.53], [-5.02, 0.7, 46.54], [-5.47, 2.23, 45.57], [-8.19, 1.7, 45.25], [-6.6, 1.26, 44.22], [-5.74, 3.69, 44.21], [-4.06, 1.73, 44.22], [-7.28, 4.32, 43.32], [-5.47, 2.23, 42.8], [-6.18, 5.28, 41.91], [-7.01, 2.88, 41.91], [-6.85, -4.63, 41.91], [-8.19, 1.7, 41.03], [-7.28, 4.32, 40.49], [-5.67, 3.89, 39.61], [-8.47, 3.14, 39.61], [-6.81, 1.22, 39.61], [-5.47, 2.23, 38.72], [-8.19, 1.7, 38.19], [-4.36, 3.19, 37.3], [-5.19, 0.79, 37.3], [-6.85, 2.71, 37.31], [-7.28, 4.32, 36.42], [-5.47, 2.23, 35.89], [-8.38, 3.36, 35.02], [-5.75, -3.67, 35.02], [-5.9, 3.85, 35.01], [-8.19, 1.7, 34.11], [-7.28, 4.32, 33.59], [-7.06, 2.67, 32.69], [-7.01, -4.48, 32.69], [-5.06, 0.64, 32.76], [-5.48, 2.22, 31.69], [-8.2, 1.68, 31.34], [-6.64, 1.29, 30.39], [-5.66, 3.69, 30.38], [-4.11, 1.65, 30.47], [-7.28, 4.32, 30.14], [-6.37, -0.39, 46.76], [-6.11, -2.11, 46.54], [-7.99, 0.23, 46.53], [-5.93, 5.42, 46.54], [-4.56, -2.49, 45.57], [-7.28, -3.01, 45.25], [-5.69, -3.46, 44.22], [-4.83, -1.02, 44.21], [-4.97, 6.44, 44.22], [-6.38, -0.39, 43.32], [-4.56, -2.49, 42.8], [-5.27, 0.57, 41.91], [-6.1, -1.83, 41.91], [-7.76, 0.09, 41.91], [-7.28, -3.01, 41.03], [-6.38, -0.39, 40.49], [-4.76, -0.83, 39.61], [-7.56, -1.58, 39.61], [-5.9, -3.49, 39.61], [-4.56, -2.49, 38.72], [-7.28, -3.01, 38.19], [-3.46, -1.53, 37.3], [-6.1, 5.5, 37.3], [-5.94, -2.01, 37.31], [-6.38, -0.39, 36.42], [-4.56, -2.49, 35.89], [-7.48, -1.36, 35.02], [-6.67, 1.05, 35.02], [-5.0, -0.87, 35.04], [-7.28, -3.01, 34.11], [-6.39, -0.4, 33.59], [-6.15, -2.06, 32.72], [-7.93, 0.23, 32.7], [-5.97, 5.34, 32.7], [-4.55, -2.49, 31.69], [-7.29, -3.0, 31.34], [-5.74, -3.39, 30.37], [-4.74, -1.02, 30.47], [-4.98, 6.39, 30.38], [-6.33, -0.41, 30.02], [-3.65, 7.47, 46.76], [-3.38, 5.75, 46.54], [-3.46, -1.34, 46.53], [-1.39, 3.84, 46.54], [-1.84, 5.37, 45.57], [-4.56, 4.85, 45.25], [-2.97, 4.4, 44.22], [-2.11, 6.84, 44.21], [-7.69, -1.42, 44.22], [-3.65, 7.47, 43.32], [-1.84, 5.37, 42.8], [-2.55, 8.43, 41.91], [-3.38, 6.03, 41.91], [-3.22, -1.49, 41.91], [-4.56, 4.85, 41.03], [-3.65, 7.47, 40.49], [-2.04, 7.03, 39.61], [-4.84, 6.28, 39.61], [-3.18, 4.37, 39.61], [-1.84, 5.37, 38.72], [-4.56, 4.85, 38.19], [-7.99, 0.04, 37.3], [-1.56, 3.93, 37.3], [-3.22, 5.85, 37.31], [-3.65, 7.47, 36.42], [-1.84, 5.37, 35.89], [-4.76, 6.49, 35.02], [-2.12, -0.53, 35.04], [-2.27, 6.99, 35.02], [-4.56, 4.84, 34.11], [-3.65, 7.46, 33.59], [-3.42, 5.8, 32.7], [-3.4, -1.35, 32.76], [-1.42, 3.78, 32.7], [-1.84, 5.37, 31.63], [-4.54, 4.85, 31.33], [-3.01, 4.43, 30.36], [-2.06, 6.84, 30.36], [-7.71, -1.47, 30.36], [-3.66, 7.51, 29.99]], "relaxed_positions_A": [[-3.63, -2.1, 7.0], [-5.45, -3.16, 8.43], [-5.45, -1.06, 9.87], [-3.63, -2.1, 12.88], [-5.44, -3.14, 14.32], [-5.44, -1.05, 15.75], [-3.63, -2.1, 18.77], [-5.44, -3.14, 20.2], [-5.44, -1.05, 21.64], [-3.65, -2.04, 24.65], [-5.45, -3.12, 26.1], [-5.49, -0.99, 27.52], [-5.45, 1.04, 7.0], [-7.27, -0.01, 8.43], [-7.26, 2.09, 9.87], [-5.44, 1.05, 12.88], [-7.26, 0.0, 14.32], [-7.26, 2.1, 15.75], [-5.44, 1.05, 18.77], [-7.26, 0.0, 20.2], [-7.26, 2.1, 21.64], [-5.42, 1.09, 24.65], [-7.29, 0.05, 26.03], [-7.26, 2.12, 27.5], [-1.82, 1.04, 7.0], [-3.64, -0.01, 8.43], [-3.63, 2.09, 9.87], [-1.81, 1.05, 12.88], [-3.63, 0.0, 14.32], [-3.63, 2.1, 15.75], [-1.81, 1.05, 18.77], [-3.63, 0.0, 20.2], [-3.63, 2.1, 21.64], [-1.82, 1.05, 24.65], [-3.64, 0.04, 26.09], [-3.59, 2.16, 27.52], [-3.63, 4.18, 7.0], [-5.45, 3.13, 8.43], [-5.45, 5.23, 9.87], [-3.63, 4.19, 12.88], [-5.44, 3.14, 14.32], [-5.44, 5.24, 15.75], [-3.63, 4.19, 18.77], [-5.44, 3.14, 20.2], [-5.44, 5.24, 21.64], [-3.64, 4.2, 24.6], [-5.46, 3.19, 26.1], [-5.43, 5.28, 27.5], [-7.26, 4.18, 7.0], [-1.82, 9.42, 8.43], [-7.26, -4.2, 9.87], [-7.26, 4.19, 12.88], [0.0, 0.0, 14.32], [-7.26, -4.19, 15.75], [-7.26, 4.19, 18.77], [0.0, 0.0, 20.2], [-7.26, -4.19, 21.64], [-7.26, 4.23, 24.65], [-7.24, -6.25, 26.1], [-7.27, -4.15, 27.5], [-7.26, -2.1, 7.0], [-1.82, 3.13, 8.43], [-1.82, 5.23, 9.87], [-7.26, -2.1, 12.88], [-1.81, 3.14, 14.32], [-1.81, 5.24, 15.75], [-7.26, -2.1, 18.77], [-1.81, 3.14, 20.2], [-1.81, 5.24, 21.64], [-7.23, -2.06, 24.61], [-1.79, 3.2, 26.03], [-1.82, 5.27, 27.46], [-1.82, 7.33, 7.0], [-3.64, 6.27, 8.43], [-1.82, -1.06, 9.87], [-1.81, 7.33, 12.88], [-3.63, 6.29, 14.32], [-1.81, -1.05, 15.75], [-1.81, 7.33, 18.77], [-3.63, 6.29, 20.2], [-1.81, -1.05, 21.64], [-1.83, 7.39, 24.61], [-3.63, 6.28, 26.02], [-1.81, -1.06, 27.52], [-2.74, 2.75, 46.77], [-2.48, 1.03, 46.55], [-4.36, 3.37, 46.55], [-2.3, 8.55, 46.55], [-0.93, 0.65, 45.58], [-3.65, 0.13, 45.26], [-2.06, -0.32, 44.23], [-1.2, 2.12, 44.23], [-8.6, 3.29, 44.23], [-2.75, 2.75, 43.33], [-0.93, 0.65, 42.81], [-1.64, 3.71, 41.92], [-2.47, 1.31, 41.92], [-4.13, 3.23, 41.92], [-3.65, 0.13, 41.04], [-2.75, 2.75, 40.5], [-1.13, 2.31, 39.62], [-3.93, 1.56, 39.62], [-2.27, -0.35, 39.62], [-0.93, 0.65, 38.73], [-3.65, 0.13, 38.2], [-7.08, -4.68, 37.32], [-2.47, 8.64, 37.32], [-2.31, 1.13, 37.32], [-2.75, 2.75, 36.43], [-0.93, 0.65, 35.9], [-3.85, 1.79, 35.03], [-3.03, 4.19, 35.02], [-1.35, 2.27, 35.02], [-3.65, 0.13, 34.17], [-2.74, 2.75, 33.61], [-2.51, 1.09, 32.75], [-4.29, 3.38, 32.72], [-2.33, 8.48, 32.72], [-0.93, 0.65, 31.7], [-3.65, 0.12, 31.44], [-2.12, -0.24, 30.46], [-1.14, 2.13, 30.4], [-8.64, 3.22, 30.38], [-2.77, 2.72, 30.09], [-7.28, 4.32, 46.77], [-7.01, 2.6, 46.55], [-7.09, -4.49, 46.55], [-5.02, 0.7, 46.55], [-5.47, 2.22, 45.58], [-8.19, 1.7, 45.26], [-6.6, 1.26, 44.23], [-5.74, 3.69, 44.23], [-4.06, 1.72, 44.23], [-7.28, 4.32, 43.33], [-5.47, 2.22, 42.81], [-6.18, 5.28, 41.92], [-7.01, 2.88, 41.92], [-6.85, -4.63, 41.92], [-8.19, 1.7, 41.04], [-7.28, 4.32, 40.5], [-5.67, 3.88, 39.62], [-8.47, 3.14, 39.62], [-6.81, 1.22, 39.62], [-5.47, 2.22, 38.73], [-8.19, 1.7, 38.2], [-4.36, 3.18, 37.32], [-5.19, 0.78, 37.32], [-6.85, 2.7, 37.32], [-7.28, 4.32, 36.43], [-5.47, 2.22, 35.9], [-8.39, 3.35, 35.02], [-5.75, -3.67, 35.02], [-5.9, 3.84, 35.02], [-8.19, 1.7, 34.13], [-7.28, 4.32, 33.62], [-7.06, 2.67, 32.7], [-7.0, -4.49, 32.7], [-5.06, 0.64, 32.75], [-5.47, 2.22, 31.7], [-8.2, 1.68, 31.36], [-6.64, 1.3, 30.4], [-5.66, 3.69, 30.39], [-4.11, 1.64, 30.46], [-7.28, 4.32, 30.23], [-6.37, -0.4, 46.77], [-6.11, -2.11, 46.55], [-7.99, 0.23, 46.55], [-5.93, 5.41, 46.55], [-4.56, -2.49, 45.58], [-7.28, -3.02, 45.26], [-5.69, -3.46, 44.23], [-4.83, -1.03, 44.23], [-4.97, 6.44, 44.23], [-6.38, -0.4, 43.33], [-4.56, -2.49, 42.81], [-5.27, 0.56, 41.92], [-6.1, -1.84, 41.92], [-7.76, 0.08, 41.92], [-7.28, -3.02, 41.04], [-6.38, -0.4, 40.5], [-4.76, -0.83, 39.62], [-7.56, -1.58, 39.62], [-5.9, -3.5, 39.62], [-4.56, -2.49, 38.73], [-7.28, -3.02, 38.2], [-3.46, -1.53, 37.32], [-6.1, 5.5, 37.32], [-5.94, -2.01, 37.32], [-6.38, -0.4, 36.43], [-4.56, -2.49, 35.9], [-7.48, -1.36, 35.02], [-6.66, 1.05, 35.02], [-5.0, -0.87, 35.03], [-7.28, -3.01, 34.13], [-6.38, -0.4, 33.61], [-6.15, -2.05, 32.72], [-7.93, 0.23, 32.7], [-5.97, 5.33, 32.7], [-4.55, -2.49, 31.7], [-7.29, -3.01, 31.36], [-5.74, -3.39, 30.38], [-4.74, -1.02, 30.46], [-4.99, 6.38, 30.4], [-6.35, -0.41, 30.11], [-3.65, 7.46, 46.77], [-3.38, 5.75, 46.55], [-3.46, -1.34, 46.55], [-1.39, 3.84, 46.55], [-1.84, 5.37, 45.58], [-4.56, 4.84, 45.26], [-2.97, 4.4, 44.23], [-2.11, 6.83, 44.23], [-7.69, -1.42, 44.23], [-3.65, 7.46, 43.33], [-1.84, 5.37, 42.81], [-2.55, 8.42, 41.92], [-3.38, 6.02, 41.92], [-3.22, -1.49, 41.92], [-4.56, 4.84, 41.04], [-3.65, 7.46, 40.5], [-2.04, 7.03, 39.62], [-4.84, 6.28, 39.62], [-3.18, 4.36, 39.62], [-1.84, 5.37, 38.73], [-4.56, 4.84, 38.2], [-7.99, 0.04, 37.32], [-1.56, 3.93, 37.32], [-3.22, 5.85, 37.32], [-3.65, 7.46, 36.43], [-1.84, 5.37, 35.9], [-4.76, 6.49, 35.02], [-2.12, -0.53, 35.03], [-2.27, 6.98, 35.02], [-4.56, 4.84, 34.13], [-3.65, 7.45, 33.61], [-3.42, 5.81, 32.7], [-3.39, -1.35, 32.75], [-1.43, 3.77, 32.7], [-1.84, 5.37, 31.65], [-4.55, 4.84, 31.36], [-3.02, 4.44, 30.36], [-2.05, 6.84, 30.37], [-7.72, -1.48, 30.37], [-3.66, 7.49, 30.07]], "largest_force_eV_per_A": 0.016}, "run_times": ["structure search with the learned potential PET-MAD and D3 (244 atoms): 774 s on 16 vCPUs (AMD EPYC).", "r²SCAN+rVV10 potentials and edges of a bulk crystal in our DFT code, 2 runs (3 to 10 atoms): 5 s each on 16 vCPUs (AMD EPYC).", "HSE06 band edges of a bulk crystal in our DFT code, 2 runs (3 to 10 atoms): 7 to 8 s each on 16 vCPUs (AMD EPYC).", "r²SCAN+rVV10 relaxation of a slab in our DFT code, 3 runs (84 to 244 atoms): 29 to 1,050 s each on 16 vCPUs (AMD EPYC, Intel Xeon).", "r²SCAN+rVV10 single point of a slab in our DFT code (244 atoms): 575 s on 60 vCPUs (Intel Xeon).", "r²SCAN+rVV10 single point of a slab in our DFT code, 2 runs (84 to 160 atoms): 191 to 207 s each on 16 vCPUs (AMD EPYC, Intel Xeon)."]}